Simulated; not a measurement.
{"film": "amorphous In–Ga–Zn oxide (In:Ga:Zn = 4:1:1)", "defect": "two H in an oxygen vacancy", "series": "Pairs of H in oxygen vacancies in amorphous In–Ga–Zn oxide (In:Ga:Zn = 4:1:1), from site to site", "method": "Plane-wave PAW DFT in our DFT code, at the one k-point (¼, ¼, ¼) and at the film's own fixed lattice. r²SCAN found the structures, with the middle of a smooth cutoff at 330 eV in the searches and then at 540 eV. HSE06, DD-PBE0 and HISS are single points at those structures, at 510 eV. DD-PBE0 has 1/ε∞ = 0.257 of exact exchange, by the film's calculated ε∞, and HISS is a double range-separated hybrid. An even number of electrons was relaxed without spin, and then tested for a lower magnetic state in r²SCAN, but in the hybrids only at saddles with a narrow gap. \"HSE06, relaxed\" is no single point, but has each structure converged again in HSE06. At each charge DFT relaxed starting structures about the site, and for a full shell that stayed there a learned potential proposed more. The lowest form at the site was taken, which needn't be the lowest in the cell. Where hops were searched, it then settled, step by step, into any lower minimum that it reaches with its electrons kept, either over less than 0.2 eV or, if that minimum is no hop away, by a way no higher than its lowest hop. Values are for the settled form unless they say otherwise. At charge 0 only forms with both H on metals were searched, and others may lie lower. At +2, which was searched less widely, the pair is H₂, or one H on metal with a hydroxyl near it. A hop moves an O or H by over 1.5 Å to another site, or changes what an H is bonded to. It keeps any trapped electrons at every minimum and saddle on its way, and in r²SCAN has a barrier back of at least 0.15 eV. Its barrier is r²SCAN's highest saddle over the start, with no zero-point energy or correction for images. Where it has several, those within 0.1 eV of that one were tested too, and some lower ones, as where its prefactor is large. Its rate adds the waiting time over any of them that lengthens the wait by a quarter or more in some method. An untested one may still be the slowest. A rate is along that one way, and counts no time in any minimum but the start. A hop's end may fall further. A single hop may be undone, so these aren't the activation energies of diffusion. Climbing-image nudged elastic bands (NEBs) ran towards the likeliest neighbouring minima. A saddle was sought at each hump, and any that converged was relaxed down both sides, until saddles, or NEBs with no hump, joined the two ends, or a few rounds had run. The lowest hops found are given, with each sort of end in turn. Rates are from harmonic transition-state theory with quantum modes and no thermal expansion, times Skodje and Truhlar's tunnelling factor for a parabolic barrier. A prefactor is one saddle's rate divided by exp(−barrier/kT), so it includes the zero-point energy, which the barrier leaves out. Every method's rate has r²SCAN's prefactor, in which any other mode within 15 cm⁻¹ of zero counts as 15. The modes are the whole cell's, at the lower cutoff. Structures and charges are r²SCAN's. In, Ga and Zn count as bonded to O within 2.65, 2.35 and 2.5 Å, and to H within 2.45, 2.2 and 2.25. A bond to O is broken or made if it passes that by 0.15 Å on both sides. Coordinates are in Å from the O, the vacant site, the H or the middle of two H.", "film's_making": "The film is modelled by 7 cubic, periodic and stoichiometric cells of 174 atoms, with no surface and no hydrogen of their own. A learned potential cooled each from a melt, at 10 K/ps from 1,900 to 700 K, at no pressure. 1 more of this film's cells was dropped for beginning to crystallise. r²SCAN relaxed the cells to zero pressure, though a cube keeps a shear stress of about 1 GPa, and aged them: it put a vacancy (neutral, and +2) or a proton at each O, or a hydride beside each metal atom, relaxed, undid that and relaxed again, and kept any form that was over 0.04 eV lower with no O–O or metal–metal bond. A wider search can still find lower ones. A sputtered or ALD film isn't made so, and its structure may differ.", "known_errors": "At 34 sites r²SCAN's search was repeated with twice the effort and another seed. Of their 50 lowest barriers, 37 stayed within 0.05 eV. The rest moved by a median of 24%, and three several-fold, mostly as the defect began in another form. At the full cutoff and with opposite finite differences, 12 hops' r²SCAN prefactors moved by 0.08 of a decade (root mean square; 20%), but the harmonic approximation itself wasn't tested. Converged again in cells eight times as large, in r²SCAN at the lower cutoff, 61 barriers moved by 0.10 eV (root mean square; 12% of their mean), and most where the defect rearranges the film widely. Nine more had saddles whose filled level lay over r²SCAN's conduction edge or within 0.3 eV of it, and at least four of those ionised. Even with their electrons kept at the defect, the nine fell by 25% on average (17% in HSE06 at those structures), and two by over 75%. At the same structures, 31 r²SCAN barriers differed in VASP by 0.05 eV (root mean square; 6%). Against the RPA at the same structures, 36 barriers of defects with H were on average 12% lower in r²SCAN, and 7 to 8% in HSE06 and DD-PBE0, while HISS's scattered by 12%. For 24 of bare vacancies, the root mean square difference was 5% in HSE06 and DD-PBE0, 10% in r²SCAN and 14% in HISS.", "lab_check": "We found no measured barrier or rate that is known to be this defect's, so these values are unchecked. Models of films' anneals and transistors' drift that were built on like calculations have missed their tests against measurements.", "cell": {"atoms": "In48 Ga12 Zn12 O102", "side_Å": 13.05, "film's_density_g/cm³": 6.37}, "site": "cell 4, site 133 (In3Zn), an O that was chosen at random, apart from its cell's others", "charges": [{"charge": "0", "start": {"vacant_O_site_in_the_perfect_film": {"its_metals_(and_how_many_O_each_has)": "Zn at 1.96 Å (5 O), In at 2.09 Å (5 O), In at 2.14 Å (6 O), In at 2.20 Å (6 O)", "Bader_charge_e": -1.27, "electron's_potential_energy_over_the_mean_at_O_eV": -0.12}, "hydrogen_is": "two H on metals", "hydrogen": [{"nearest_O_Å": 2.67, "its_metals": "In at 1.82 Å (4 O), In at 2.10 Å (5 O)", "other_H_Å": 2.635, "Bader_charge_e": -0.45}, {"nearest_O_Å": 2.827, "its_metals": "In at 1.95 Å (5 O), In at 2.00 Å (5 O), In at 2.29 Å (4 O)", "other_H_Å": 2.635, "Bader_charge_e": -0.5}]}, "search": "61 relaxations at neighbouring places, 22 NEBs and 27 saddles", "ionising": "It can give electrons to the conduction band, as it becomes one H on metal and a hydroxyl. In r²SCAN the lowest such way found has its top 0.89 eV over the start. That is only an upper bound, and has no rate, since the band lies well over its true edge at this k-point. That way is lower than any hop that was found at this charge, so in r²SCAN it would probably ionise first.", "hops": [{"hop": "H moves among the metals", "saddles_on_the_way": 2, "H_moves_Å": [2.45, 2.89], "film's_change": {"furthest_move": "Zn by 3.28 Å", "move_over_0.5_Å": "3 Zn, 5 O and 2 In", "bonds_broken": "2 In–O and 6 Zn–O", "bonds_made": "5 In–O and 5 Zn–O"}, "saddle": {"its_unstable_mode_moves_most": "H", "hydrogen": [{"nearest_O_Å": 2.345, "its_metals": "In at 1.74 Å (4 O), In at 2.26 Å (5 O)", "other_H_Å": 2.543, "Bader_charge_e": -0.4}, {"nearest_O_Å": 2.359, "its_metals": "Zn at 1.58 Å (3 O), In at 2.08 Å (5 O)", "other_H_Å": 2.543, "Bader_charge_e": -0.41}], "atoms_within_3.5_Å_of_the_moving_H_xyz": "H 0.00 0.00 0.00; Zn 0.62 -0.31 -1.42; In -0.37 -0.65 1.94; O -0.99 1.27 1.72; H 2.25 -1.04 0.59; O 1.91 1.77 -0.27; O -1.76 -1.79 0.83; O -0.09 -2.11 -1.72; In 2.60 0.51 1.30; In -1.08 2.06 -1.83; O 0.73 1.02 -2.81; O 1.27 0.50 2.96; O 2.65 -1.06 -1.78; In 1.81 -2.75 -0.83; O -2.31 0.35 -2.51; O -2.81 1.96 -0.50", "imaginary_wavenumber_cm⁻¹": 334}, "end": {"hydrogen_is": "two H on metals", "hydrogen": [{"nearest_O_Å": 2.696, "its_metals": "In at 1.93 Å (4 O), In at 2.14 Å (5 O), In at 2.37 Å (5 O)", "other_H_Å": 2.883, "Bader_charge_e": -0.49}, {"nearest_O_Å": 2.262, "its_metals": "Zn at 1.59 Å (3 O), In at 1.86 Å (4 O)", "other_H_Å": 2.883, "Bader_charge_e": -0.36}]}, "end_over_the_start_eV": {"r²SCAN": 0.48, "HSE06": 0.44, "DD-PBE0": 0.44, "HISS": 0.46, "HSE06, relaxed": 0.46}, "barrier_eV": {"r²SCAN": 1.31, "HSE06": 1.37, "DD-PBE0": 1.38, "HISS": 1.49, "HSE06, relaxed": 1.39}, "barrier's_range_across_methods": {"eV": 0.18, "percent_of_their_mean": 13}, "zero-point_change_eV": -0.02, "rates": {"100 °C": {"prefactor_THz": 8.0, "log10_of_the_rate_per_second": {"r²SCAN": -4.8, "HSE06": -5.6, "DD-PBE0": -5.7, "HISS": -7.2, "HSE06, relaxed": -5.9}, "range_in_decades": 2.4, "H's_rate_over_D's": 1.3}, "250 °C": {"prefactor_THz": 8.5, "log10_of_the_rate_per_second": {"r²SCAN": 0.3, "HSE06": -0.3, "DD-PBE0": -0.4, "HISS": -1.4, "HSE06, relaxed": -0.5}, "range_in_decades": 1.7, "H's_rate_over_D's": 1.2}, "400 °C": {"prefactor_THz": 9.0, "log10_of_the_rate_per_second": {"r²SCAN": 3.1, "HSE06": 2.7, "DD-PBE0": 2.6, "HISS": 1.8, "HSE06, relaxed": 2.5}, "range_in_decades": 1.3, "H's_rate_over_D's": 1.3}}}, {"hop": "from two H on metals to one H on metal and a hydroxyl", "saddles_on_the_way": 1, "H_moves_Å": [0.21, 2.58], "film's_change": {"furthest_move": "In by 0.85 Å", "move_over_0.5_Å": "2 In and 2 O", "bonds_broken": "2 In–O and 1 Zn–O", "bonds_made": "2 In–O"}, "saddle": {"its_unstable_mode_moves_most": "H", "hydrogen": [{"nearest_O_Å": 2.635, "its_metals": "In at 1.81 Å (4 O), In at 2.14 Å (5 O)", "other_H_Å": 3.504, "Bader_charge_e": -0.45}, {"nearest_O_Å": 1.45, "next_O_Å": 2.46, "between_those_O_Å": 2.85, "nearest_O's_metals": "In at 2.19 Å (5 O), Zn at 2.23 Å (5 O), In at 2.24 Å (5 O), In at 2.34 Å (5 O)", "its_metals": "In at 1.99 Å (5 O), In at 2.27 Å (5 O)", "other_H_Å": 3.504, "Bader_charge_e": -0.07}], "atoms_within_3.5_Å_of_the_moving_H_xyz": "H 0.00 0.00 0.00; O -0.47 -0.66 -1.20; In 1.44 -1.37 -0.06; In -0.51 0.40 2.17; O -2.12 -0.52 1.12; In -1.80 -2.09 -0.10; O 2.28 -0.16 -1.61; O -0.04 -2.79 0.84; Zn 0.89 -0.88 -2.94; O -1.14 2.36 1.89; O 1.64 2.83 0.17; In -2.18 -0.30 -2.52; In 2.42 1.63 1.73; O 0.28 2.31 -2.51; In 2.17 2.12 -1.67", "imaginary_wavenumber_cm⁻¹": 1448}, "end": {"hydrogen_is": "one H on metal and a hydroxyl", "hydrogen": [{"nearest_O_Å": 2.58, "its_metals": "In at 1.88 Å (4 O), In at 2.03 Å (5 O)", "other_H_Å": 4.372, "Bader_charge_e": -0.47}, {"nearest_O_Å": 0.984, "next_O_Å": 1.98, "between_those_O_Å": 2.88, "nearest_O's_metals": "Zn at 2.19 Å (5 O), In at 2.22 Å (5 O), In at 2.40 Å (4 O), In at 2.47 Å (5 O)", "other_H_Å": 4.372, "Bader_charge_e": 0.59}], "trapped_electrons": {"of_the_highest_filled_level": "In with 4 O has 21% (and gains 0.72 e), In with 5 O has 11% (and gains 0.32 e), In with 4 O has 6% (and gains 0.28 e)", "closest_of_those_metals": "In–In at 2.98 Å, against 3.90 in the perfect film"}}, "end_over_the_start_eV": {"r²SCAN": 0.39, "HSE06": 0.31, "DD-PBE0": 0.32, "HISS": 0.55, "HSE06, relaxed": 0.31}, "barrier_eV": {"r²SCAN": 1.65, "HSE06": 1.7, "DD-PBE0": 1.73, "HISS": 2.04, "HSE06, relaxed": 1.7}, "barrier's_range_across_methods": {"eV": 0.39, "percent_of_their_mean": 22}, "zero-point_change_eV": -0.08, "rates": {"100 °C": {"prefactor_THz": 3100.0, "log10_of_the_rate_per_second": {"HSE06": -7.5, "DD-PBE0": -7.9, "HISS": -12.1, "HSE06, relaxed": -7.5}, "range_in_decades": 4.6, "H's_rate_over_D's": 6.1}, "250 °C": {"prefactor_THz": 630.0, "log10_of_the_rate_per_second": {"HSE06": -1.6, "DD-PBE0": -1.9, "HISS": -4.9, "HSE06, relaxed": -1.6}, "range_in_decades": 3.3, "H's_rate_over_D's": 2.3}, "400 °C": {"prefactor_THz": 400.0, "log10_of_the_rate_per_second": {"HSE06": 1.9, "DD-PBE0": 1.7, "HISS": -0.7, "HSE06, relaxed": 1.8}, "range_in_decades": 2.6, "H's_rate_over_D's": 1.9}}, "notes": ["At the saddle, in r²SCAN, the highest filled level lies over the conduction edge or within 0.3 eV of it, so in a larger cell the band may take its electrons.", "At the end, in r²SCAN, the highest filled level lies over the conduction edge or within 0.3 eV of it, so in a larger cell the band may take its electrons."]}, {"hop": "from two H on metals to H₂", "saddles_on_the_way": 1, "H_moves_Å": [4.49, 2.43], "film's_change": {"furthest_move": "In by 0.24 Å"}, "saddle": {"its_unstable_mode_moves_most": "H", "hydrogen": [{"nearest_O_Å": 2.545, "its_metals": "In at 1.84 Å (4 O), In at 2.28 Å (5 O)", "other_H_Å": 1.034, "Bader_charge_e": -0.08}, {"nearest_O_Å": 2.693, "its_metals": "In at 2.01 Å (5 O), In at 2.05 Å (5 O)", "other_H_Å": 1.034, "Bader_charge_e": -0.31}], "atoms_within_3.5_Å_of_the_moving_H_xyz": "H 0.00 0.00 0.00; H -0.97 -0.37 -0.04; In 0.91 1.37 0.82; In -0.28 -1.91 -1.21; O 1.01 -2.28 0.50; In -2.21 0.14 1.45; O -0.08 2.55 -0.76; O 0.65 -0.57 -2.55; O -0.58 1.36 2.41; In 0.43 1.63 -2.49; In 2.77 -1.10 1.04; O -1.14 -1.39 2.66; O 1.92 0.05 2.58; O -2.02 -1.36 -2.31", "imaginary_wavenumber_cm⁻¹": 736}, "end": {"hydrogen_is": "H₂", "hydrogen": [{"nearest_O_Å": 1.961, "its_metals": "In at 2.33 Å (5 O)", "other_H_Å": 0.758, "Bader_charge_e": 0.05}, {"nearest_O_Å": 2.453, "its_metals": "In at 2.31 Å (5 O)", "other_H_Å": 0.758, "Bader_charge_e": -0.07}], "trapped_electrons": {"of_the_highest_filled_level": "In with 4 O has 21% (and gains 0.69 e), In with 5 O has 10% (and gains 0.29 e)", "closest_of_those_metals": "In–In at 3.37 Å, against 3.84 in the perfect film"}}, "end_over_the_start_eV": {"r²SCAN": 0.53, "HSE06": 0.58, "DD-PBE0": 0.61, "HISS": 0.83, "HSE06, relaxed": 0.58}, "barrier_eV": {"r²SCAN": 1.69, "HSE06": 1.79, "DD-PBE0": 1.82, "HISS": 1.99, "HSE06, relaxed": 1.8}, "barrier's_range_across_methods": {"eV": 0.3, "percent_of_their_mean": 16}, "zero-point_change_eV": -0.07, "rates": {"100 °C": {"prefactor_THz": 100.0, "log10_of_the_rate_per_second": {"HSE06": -10.1, "DD-PBE0": -10.6, "HISS": -12.9, "HSE06, relaxed": -10.3}, "range_in_decades": 2.8, "H's_rate_over_D's": 2.2}, "250 °C": {"prefactor_THz": 60.0, "log10_of_the_rate_per_second": {"HSE06": -3.4, "DD-PBE0": -3.8, "HISS": -5.4, "HSE06, relaxed": -3.6}, "range_in_decades": 2.0, "H's_rate_over_D's": 1.7}, "400 °C": {"prefactor_THz": 49.0, "log10_of_the_rate_per_second": {"HSE06": 0.3, "DD-PBE0": 0.1, "HISS": -1.2, "HSE06, relaxed": 0.2}, "range_in_decades": 1.5, "H's_rate_over_D's": 1.6}}, "notes": ["At the saddle, in r²SCAN, the highest filled level lies over the conduction edge or within 0.3 eV of it, so in a larger cell the band may take its electrons.", "At the end, in r²SCAN, the highest filled level lies over the conduction edge or within 0.3 eV of it, so in a larger cell the band may take its electrons."]}]}], "note_on_the_runs": "A run of rough relaxations has up to four, with the time of all and the steps of the longest.", "run_times": ["rough r²SCAN relaxations of a search, in our DFT code, 16 runs (175 atoms): 268 to 771 s each on 8 vCPUs (AMD EPYC).", "rough r²SCAN bands, with their saddles and descents, in our DFT code, 22 runs (175 atoms): 150 to 2,733 s each on 8 vCPUs (AMD EPYC, Intel Xeon).", "r²SCAN saddle search and single point, in our DFT code, 4 runs (175 atoms): 302 to 424 s each on 8 vCPUs (AMD EPYC).", "single points in HSE06, DD-PBE0, HISS, with the search for lower states, in our DFT code, 6 runs (175 atoms): 41 to 107 s each on one H200.", "HSE06 saddle search and single point, in our DFT code, 3 runs (175 atoms): 31 to 37 s each on one H200.", "r²SCAN relaxation and single point, in our DFT code, 3 runs (175 atoms): 281 to 300 s each on 8 vCPUs (AMD EPYC, Intel Xeon).", "HSE06 relaxation and single point, in our DFT code, 3 runs (175 atoms): 24 to 33 s each on one H200.", "the whole cell's rough r²SCAN force constants, by finite differences, in our DFT code, 4 runs (175 atoms): 201 to 235 s each on one H200."]}